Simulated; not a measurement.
{"film": "amorphous In–Ga–Zn oxide (In:Ga:Zn = 2:2:1)", "defect": "one Cl in place of an O", "series": "Cl atoms in place of O in amorphous In–Ga–Zn oxide (In:Ga:Zn = 2:2:1), from site to site", "method": "Plane-wave PAW DFT in our DFT code, at the one k-point (¼, ¼, ¼) and at the film's own fixed lattice. r²SCAN found the structures, with the middle of a smooth cutoff at 330 eV in the searches and then at 540 eV. HSE06, DD-PBE0 and HISS are single points at those structures, at 510 eV. DD-PBE0 has 1/ε∞ = 0.278 of exact exchange, by the film's calculated ε∞, and HISS is a double range-separated hybrid. An even number of electrons was relaxed without spin, and then tested for a lower magnetic state in r²SCAN, but not in the hybrids. \"HSE06, relaxed\" is no single point, but has each structure converged again in HSE06. At each charge DFT relaxed starting structures about the site. Where a first round of those gave a form of the wanted sort, with an even number of electrons, a learned potential proposed more. The lowest form of that sort was taken, which needn't be the lowest in the cell. Where hops were searched, it then settled, step by step, into any lower minimum that it reaches with its charge kept, either over less than 0.2 eV or, if that minimum is no hop away, by a way no higher than its lowest hop. The film wasn't annealed about it. At +1 it's the ion Cl⁻ at the chosen O's site, or within 2.5 Å of it. At −1, r²SCAN searched for a form that traps two further electrons on metals, of which one lies within 4.2 Å of that site or of the ion. Where there is none, or the level (+1/−1) lies over the conduction edge, it's a shallow donor as far as this search shows, and any such trap is at most metastable. Its starts had the ion at or beside its site, so that form and level are for an ion that has had no time to diffuse away. Parting into a neutral vacancy and a distant ion is often lower, and is estimated apart, where both were calculated. That adds the vacancy's formation energy to that of the added ion that is its cell's lowest in r²SCAN, with no interaction or barrier. Charge 0 wasn't searched, since all three traps of one electron that we tested gave it to the band in a larger cell. A hop moves the defect by over 1.5 Å, or changes which anions are bonded to each other. It keeps its charge all the way, and in r²SCAN has a barrier back of at least 0.15 eV. Ways on which the charge leaves for a band weren't aimed at, and don't count. A move of under 2.5 Å counts only if the ion both loses a metal and gains one. Changing places with an O was hardly searched. A hop may only cross the void that it's in, and leaving that can take several times as much, so the lowest doesn't show how mobile it is. Its hops were aimed at places between the film's atoms. Most leave its own site vacant, though an O may move in. Those by way of a second vacancy, which may be far lower, weren't searched. A hop's barrier is r²SCAN's highest saddle over the start, with no zero-point energy or correction for images. Where it has several, those within 0.1 eV of that one were tested too, and some lower ones, as where its prefactor is large. Its rate adds the waiting time over any of them that lengthens the wait by a quarter or more in some method. An untested one may still be the slowest. A rate is along that one way, and counts no time in any minimum but the start. A hop's end may fall further. A single hop may be undone, so these aren't the activation energies of diffusion. Climbing-image nudged elastic bands (NEBs) ran towards the likeliest neighbouring minima. A saddle was sought at each hump, and any that converged was relaxed down both sides, until saddles, or NEBs with no hump, joined the two ends, or a few rounds had run. The lowest hops found are given, with each sort of end in turn. Rates are from harmonic transition-state theory with quantum modes and no thermal expansion, times Skodje and Truhlar's tunnelling factor for a parabolic barrier. A prefactor is one saddle's rate divided by exp(−barrier/kT), so it includes the zero-point energy, which the barrier leaves out. Every method's rate has r²SCAN's prefactor, in which any other mode within 15 cm⁻¹ of zero counts as 15. The modes are the whole cell's, at the lower cutoff. Structures and charges are r²SCAN's. A way that was still unjoined after a few rounds of NEBs was dropped, unless those put it under every joined hop, in which case more were run. In, Ga and Zn count as bonded to O, F or N within 2.65, 2.35 and 2.5 Å, and to Cl within 0.35 more. Two anions are bonded within 2.1 Å, or 2.3 with Cl. A metal's count of O leaves out an added O₂. Its bond to O is broken or made if it passes that length by 0.15 Å on both sides.", "film's_making": "The film is modelled by 8 cubic, periodic and stoichiometric cells of 168 atoms, with no surface and no hydrogen of their own. A learned potential cooled each from a melt, at 10 K/ps from 1,900 to 700 K, at no pressure. r²SCAN relaxed the cells to zero pressure, though a cube keeps a shear stress of about 1 GPa, and aged them: it put a vacancy (neutral, and +2) or a proton at each O, or a hydride beside each metal atom, relaxed, undid that and relaxed again, and kept any form that was over 0.04 eV lower with no O–O or metal–metal bond. A wider search can still find lower ones. A sputtered or ALD film isn't made so, and its structure may differ.", "known_errors": "At 14 sites of seven such defects in two compositions, r²SCAN's search was repeated with about twice the starts and paths. Two, of F and Cl in an O's place, found lower starts and hadn't ended. Of the others' 14 lowest barriers, eight stayed within 0.05 eV, and six fell, by 3 to 23%, so a lower hop is often missed. Converged again in cells four times as large, in r²SCAN at the lower cutoff, 13 barriers moved by 0.06 eV (root mean square; 4% of their mean), and one of them by about 20%. Another, which moves 26 atoms, didn't converge there. At the same structures, 94 r²SCAN barriers, none of them O₂'s, differed in VASP by 0.05 eV (root mean square; 4% of their mean), and the oxide ion's by 9%. Against the RPA at the same structures, 131 barriers of F, Cl, N₂ and the oxide ion differed by 8% in r²SCAN, 4% in HSE06, 5% in DD-PBE0 and 14% in HISS (root mean squares, over their mean of 1.3 eV). These defects' prefactors weren't tested, and nor was the harmonic approximation.", "lab_check": "We know of no measured barrier or rate that is surely this defect's, so these values are unchecked.", "cell": {"atoms": "In28 Ga28 Zn14 O98", "side_Å": 12.85, "film's_density_g/cm³": 5.88}, "site": "cell 7, site 144 (In4), an O that was chosen at random, apart from its cell's others, though its defect then led to a lower form of the cell", "charges": [{"charge": "+1", "start": {"it_is": "a chloride ion", "its_anions": [{"atom": "Cl", "its_metals_(and_how_many_O_each_has)": "In at 2.71 Å (5 O), In at 2.77 Å (4 O), In at 2.86 Å (5 O)", "Bader_charge_e": -0.7}]}, "search": "18 relaxations at neighbouring places, 13 NEBs and 11 saddles, some of which may be the same", "hops": [{"hop": "Cl moves to another place", "its_move_Å": 3.16, "its_metals": {"kept": "In2", "lost": "In", "gained": "InZn"}, "from_its_site_at_the_start_and_the_end_Å": [0.5, 2.7], "an_O_ends_within_1_Å_of_where_it_was": false, "saddles_on_the_way": 5, "film's_change": {"furthest_move": "Cl by 3.16 Å", "move_over_0.5_Å": "1 Cl, 8 O, 2 Zn, 3 In and 1 Ga", "bonds_broken": "6 In–O, 3 Ga–O and 3 Zn–O", "bonds_made": "8 In–O, 2 Ga–O and 3 Zn–O"}, "saddle": {"its_unstable_mode_moves_most": "O", "its_anions": [{"atom": "Cl", "its_metals_(and_how_many_O_each_has)": "In at 2.49 Å (5 O), In at 2.71 Å (4 O), In at 2.77 Å (5 O)", "Bader_charge_e": -0.7}], "moving_O's_metals": "Zn at 1.84 Å (4 O), Zn at 1.93 Å (4 O), In at 2.00 Å (4 O)", "atoms_within_3.5_Å_of_the_moving_O_xyz": "O 0.00 0.00 0.00; Zn -0.15 -1.72 -0.66; Zn -0.26 0.93 -1.68; In -0.24 0.92 1.76; O 0.43 -0.86 -2.42; O 1.74 1.60 1.42; O 0.96 2.45 -1.35; Cl -1.10 -1.60 2.25; O -2.21 1.34 -1.62; O -2.22 1.07 2.02; O -1.87 -1.85 -1.82; O 3.26 -0.91 -0.54", "imaginary_wavenumber_cm⁻¹": 24}, "end": {"it_is": "a chloride ion", "its_anions": [{"atom": "Cl", "its_metals_(and_how_many_O_each_has)": "In at 2.57 Å (5 O), In at 2.63 Å (4 O), Zn at 2.74 Å (4 O), In at 2.79 Å (5 O)", "Bader_charge_e": -0.66}]}, "end_over_the_start_eV": {"r²SCAN": 0.91, "HSE06": 0.92, "DD-PBE0": 0.89, "HISS": 0.84, "HSE06, relaxed": 0.92}, "barrier_eV": {"r²SCAN": 1.84, "HSE06": 1.88, "DD-PBE0": 1.86, "HISS": 1.85}, "barrier's_range_across_methods": {"eV": 0.04, "percent_of_their_mean": 2}, "zero-point_change_eV": 0.05, "rates": {"100 °C": {"prefactor_THz": 0.08, "log10_of_the_rate_per_second": {"r²SCAN": -14.0, "HSE06": -14.5, "DD-PBE0": -14.2, "HISS": -14.1}, "range_in_decades": 0.5}, "250 °C": {"prefactor_THz": 0.098, "log10_of_the_rate_per_second": {"r²SCAN": -6.8, "HSE06": -7.1, "DD-PBE0": -6.9, "HISS": -6.9}, "range_in_decades": 0.4}, "400 °C": {"prefactor_THz": 0.11, "log10_of_the_rate_per_second": {"r²SCAN": -2.8, "HSE06": -3.0, "DD-PBE0": -2.9, "HISS": -2.8}, "range_in_decades": 0.3}}, "notes": ["At the saddle, a run in relaxed HSE06 failed.", "Much of the cell rearranges on the way, so its barrier and prefactor may depend strongly on the cell's size."]}], "barriers_of_the_other_hops_that_were_found,_in_r²SCAN_at_the_lower_cutoff_eV": [2.4, 3.41, 3.5]}], "note_on_the_runs": "A run of rough relaxations has up to four, with the time of all and the steps of the longest.", "run_times": ["rough r²SCAN relaxations of a search, in our DFT code, 5 runs (168 atoms): 602 to 2,340 s each on 4 vCPUs (AMD EPYC, Intel Xeon).", "rough r²SCAN bands, with their saddles and descents, in our DFT code, 13 runs (168 atoms): 178 to 3,097 s each on 4 vCPUs (AMD EPYC, AMD EPYC 9755, Intel Xeon).", "r²SCAN saddle search and single point, in our DFT code (168 atoms): 974 s on 8 vCPUs (AMD EPYC 9755).", "single points in HSE06, DD-PBE0, HISS, with the search for lower states, in our DFT code, 2 runs (168 atoms): 38 to 44 s each on one H100.", "r²SCAN relaxation and single point, in our DFT code (168 atoms): 211 s on 8 vCPUs (AMD EPYC).", "HSE06 relaxation and single point, in our DFT code (168 atoms): 25 s on one H100.", "the whole cell's rough r²SCAN force constants, by finite differences, in our DFT code, 2 runs (168 atoms): 185 to 199 s each on one H100."]}